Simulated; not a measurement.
{"series": "Local modes of P_In–P_In in zinc-blende InP, by charge", "what_changes": "the charge", "about": "These values are gathered from the members' own records, and the series may have further members that aren't given here. A pair of members is compared in the methods that have both. The methods disagree on it if two put it in opposite orders, each by more than any stated margin, and it's otherwise too close to tell if one is within that margin. Signs are counted likewise. A percentage is null where the mean size is within the margin. Agreement between methods doesn't show that they're right.", "quantities": [{"quantity": "the harmonic wavenumber of the highest local vibrational mode of the defect's light atoms and their neighbours, in cm⁻¹", "methods_and_checks": ["Plane-wave PAW DFT in VASP, by finite displacements, in cells of 64 to 224 sites. Each method relaxes the defect itself, on one fixed lattice. A mode counts as local only outside the host's phonon bands, so a defect with none may still vibrate faster than one whose mode lies in a gap between them. Another method's value is for the mode that is highest in r²SCAN, though it may not be that method's own highest. It's r²SCAN's value times their ratio, which may be from a smaller cell or fewer k-points. A small v is a vacancy. For modes of heavier atoms, r²SCAN passed a check against 45 measured lines in semiconductors, with none in an oxide. It found no mode for one. Its harmonic values of the rest were 2.0% off on average and 9% at worst, and its changes between defects in one host were 8% off, with the right sign in 269 of the 270 that were over 3%. HSE06 was about 2% off, and PBEsol and RPBE 3 to 4% too low."], "members": [{"member": "-2", "note": "In r²SCAN it lies 44% above the host's phonon bands. The light atom with the largest share is P (52%), which is nearest to P at 2.16 Å and P at 2.17 Å.", "r²SCAN": 492.0, "HSE06": 506.0, "PBEsol": 476.0, "RPBE": 480.0}, {"member": "0", "note": "In r²SCAN it lies 28% above the host's phonon bands. The light atom with the largest share is P (55%), which is nearest to P at 2.19 Å and P at 2.22 Å.", "r²SCAN": 436.0, "HSE06": 453.0, "PBEsol": 418.0, "RPBE": 428.0}, {"member": "+2", "note": "In r²SCAN it lies 15% above the host's phonon bands. The light atom with the largest share is P (33%), which is nearest to P at 2.25 Å and P at 2.29 Å. It's sensitive to the cell's size.", "r²SCAN": 391.0}], "agreement": {"margin": 10.0, "all methods": {"on_each_member's_sign": {"agree": 2, "disagree": 0}, "on_each_pair's_order": {"agree": 1, "disagree": 0}}, "HSE06 against r²SCAN": {"on_each_member's_sign": {"agree": 2, "disagree": 0}, "on_each_pair's_order": {"agree": 1, "disagree": 0}, "mean_difference": 15.5, "mean_absolute_difference_as_percent_of_the_mean_size": 3.3, "mean_absolute_difference_in_changes_between_members_as_percent_of_their_mean_size": 5.4}, "PBEsol against r²SCAN": {"on_each_member's_sign": {"agree": 2, "disagree": 0}, "on_each_pair's_order": {"agree": 1, "disagree": 0}, "mean_difference": -17.0, "mean_absolute_difference_as_percent_of_the_mean_size": 3.7, "mean_absolute_difference_in_changes_between_members_as_percent_of_their_mean_size": 3.6}, "RPBE against r²SCAN": {"on_each_member's_sign": {"agree": 2, "disagree": 0}, "on_each_pair's_order": {"agree": 1, "disagree": 0}, "mean_difference": -10.0, "mean_absolute_difference_as_percent_of_the_mean_size": 2.2, "mean_absolute_difference_in_changes_between_members_as_percent_of_their_mean_size": 7.1}}}]}